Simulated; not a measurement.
{"formula": "Bi6GeSe10", "space_group": "R-3m", "property": "band gap", "method": {"name": "HSE06, without phonons or spin–orbit coupling, but for the values that name the coupling", "program": "dft", "known_error": "In our tests on 56 compounds of Tl, Pb or Bi, HSE06 without spin–orbit coupling missed the measured gap by 0.5 eV on average, and was usually too wide."}, "notes": ["The change that spin–orbit coupling makes to the gap is from HSE06 made self-consistent with it.", "The gap with the coupling is the one to compare with measurement.", "In our tests on 16 gaps under 4 eV, HSE06 with the coupling was 0.2 eV narrower than measured on average, and it can be 1 eV narrower in an ionic crystal.", "Coordinates of k are in the reciprocal axes of the conventional cell.", "The remaining notes are on the crystal's structure and ground state.", "The ground state's band edges weren't searched for again with spin–orbit coupling, so its gap with that may be too wide. The ground state's two gaps alone don't show whether spin–orbit coupling has inverted the bands."], "caution": "Some of these results are doubtful; see the notes after them.", "values": {"band_gap_eV": 0.84, "gap_type": "direct", "valence_top_at": "zone-boundary point k = (0, 0, 1.5)", "conduction_bottom_at": "zone-boundary point k = (0, 0, 1.5)", "least_direct_gap_eV": 0.84, "band_gap_with_spin_orbit_eV": 0.18, "least_direct_gap_with_spin_orbit_eV": 0.18}, "structure": {"cell": {"a": 4.123, "c": 97.744}, "sites": [["Ge", "3a", 0, 0, 0], ["Bi", "6c", 0, 0, 0.2367], ["Bi", "6c", 0, 0, 0.2974], ["Bi", "6c", 0, 0, 0.4697], ["Se", "6c", 0, 0, 0.0519], ["Se", "6c", 0, 0, 0.1165], ["Se", "6c", 0, 0, 0.181], ["Se", "6c", 0, 0, 0.3492], ["Se", "6c", 0, 0, 0.4139]], "relaxed_in": "r²SCAN+rVV10", "starting_structure": "a guess, made by putting other elements into a known structure and scaling its cell"}, "ground_state": {"method": "r²SCAN+rVV10", "program": "dft", "energy_above_hull_meV_per_atom": 12, "band_gap_eV": 0.64, "band_gap_with_spin_orbit_eV": 0.07, "magnetic_order": "none"}, "notes_on_the_results": {"notes": ["In so narrow a gap the coupling may have inverted the bands, which this calculation doesn't check."]}, "run_times": {"this_property": ["HSE06 single point with band energies, 3 runs (17 atoms): from 50 s (16 k-points, bands at 6 k-points) to 88 s (49 k-points, bands at 6 k-points) on 16 vCPUs (AMD EPYC), summing to 3.3 min.", "HSE06+SOC single point with band energies, 3 runs (17 atoms, 25 k-points): from 13 min (bands at 1 k-point) to 14 min (bands at 3 k-points) on 8 vCPUs (AMD EPYC), summing to 40 min.", "Together these used 6.2 vCPU-hours."]}}